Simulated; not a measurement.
{"property": "nucleation of a metal on a surface: a small cluster, flat against heaped", "metal": "Ti", "atoms": 5, "substrate": "Al(111)", "series": ["Ti clusters on Al(111), by the number of atoms", "Clusters of 5 atoms on Al(111), by the metal", "Clusters of 5 Ti atoms, by the substrate"], "slab": "The slab was cut from the bulk crystal, and its lowest 32 atoms are held. Its cell has 64 atoms.", "method": "Plane-wave PAW DFT, with a dipole correction, a 3×3 k-mesh and 0.15 eV of Gaussian smearing, from which the energies are extrapolated to none. r²SCAN+rVV10 (cutoff 450 eV) chose the structures. RPBE (420 eV) and PBEsol (420 eV) relaxed those again wherever they give a value, with no wider search. Each of these has its own lattice constant. In the DFT code each final energy had a search for lower electronic states with collinear spins, which doesn't try every magnetic order. There is no spin–orbit, zero-point or thermal term, and no vibrations were calculated. The free atom is in each method's lowest state, which needn't be the real atom's.", "search": "The learned potentials PET-MAD-S v1.6.0 and PET-OMat-S v1.0.0 (with D3) relaxed 200 random, grown and altered starts, and any that split or came within 4.3 Å of its periodic image was dropped. r²SCAN+rVV10 at 450 eV on a 2×2 k-mesh shifted off Γ began to relax 16 of their low structures, and went on with 7, of which 4 had the full settings. A potential also chose some of the relaxations' steps, but every structure here ends on DFT's own forces (at most 0.06 eV/Å, or 0.08 in the other relaxed methods).", "definitions": "A cluster is heaped if an atom sits on top of others, or stands over 1.2 Å above one and clearly further from the slab, so an upright one counts. Any other is called flat, and can be tilted, puckered or even three-dimensional. Either may be a saddle. One under which a bond of the slab has parted counts apart, as reacted. Reactions, alloying and defects weren't searched for. But for their difference, the energies are of the lower of flat and heaped, and a positive binding is a gain.", "known_errors": "This method missed our own marks against measurements. In r²SCAN+rVV10, dimers' binding on metals had a median error of 47% (0.09 eV; always guessing the measured median gives 34%), too strong in 6 of 14, with the right sign in 10 of 11 changes over 0.1 eV. Lone atoms' binding, nearly all on metals, had a median error of 26% (0.53 eV; always guessing the measured median gives 15%), too strong in 21 of 26, with the right sign in 48 of 62 changes over 0.1 eV. Whether the flat cluster of six is the lower gave the observed wetting in 50 of 59 pairs, and wrongly said 'wets' in 9 and 'does not wet' in 0, while guessing that metals alone are wetted gets 50. No nitride, silica or passivated face was among these. A search of twice the effort from another seed, on 25 random pairs of this sort, ended over 0.1 eV lower for 8 of 129 structures and as much higher for 1 (by at most 1.2 eV, or 11% of that one's binding against free atoms). It found 6 forms that the first hadn't, and missed 3. With a denser mesh (and a metal one layer thicker) or a wider sheet, the binding per atom of 12 clusters of four against free atoms moved by at most 0.09 eV (2%). Heaped less flat moved by at most 0.11 eV (10% of its mean size), but for one case whose new search missed the lowest heap, by 2.0 eV.", "doubts": ["Some of these results are doubtful; see the notes after them."], "energies_eV": {"heaped less flat, for the whole cluster (positive if flat is lower)": {"r²SCAN+rVV10": 0.45, "RPBE": 0.46, "PBEsol": 0.58}, "binding per atom, against lone adatoms": {"r²SCAN+rVV10": 0.91, "RPBE": 0.98, "PBEsol": 1.14}, "binding of the last atom, against a lone adatom": {"r²SCAN+rVV10": 1.12, "RPBE": 1.18, "PBEsol": 1.41}, "energy per atom over the bulk metal": {"r²SCAN+rVV10": 1.01, "RPBE": 0.86, "PBEsol": 0.98}, "binding per atom, against free atoms": {"r²SCAN+rVV10": 3.86, "RPBE": 3.95, "PBEsol": 4.85}, "binding against two clusters, of 3 and 2 atoms": {"r²SCAN+rVV10": 1.14, "PBEsol": 1.19}}, "agreement_on_the_sign": {"heaped less flat, for the whole cluster (positive if flat is lower)": "all 3 methods agree", "binding per atom, against lone adatoms": "all 3 methods agree"}, "reacted_over_the_lowest_intact_in_r²SCAN+rVV10_eV": -2.56, "structures_in_r²SCAN+rVV10": {"surface_cell_ang": [[11.28, 0.0], [5.64, 9.77]], "flat": {"shape": "planar", "raised_atoms": 0, "distances_between_neighbours_ang": [2.51, 2.51, 2.69, 2.69, 2.72, 2.72], "each_atom's_nearest_in_the_slab_ang": ["Al 2.62, Al 2.71, Al 2.81, Al 2.95", "Al 2.67, Al 2.67, Al 2.74, Al 2.75", "Al 2.62, Al 2.71, Al 2.79, Al 2.96", "Al 2.62, Al 2.71, Al 2.81, Al 2.95", "Al 2.62, Al 2.71, Al 2.79, Al 2.96"], "heights_over_the_clean_slab's_highest_atom_but_H_ang": [2.05, 2.11, 2.05, 2.05, 2.05], "largest_move_of_a_slab_atom_but_H_ang": 0.78, "atoms'_Hirshfeld_moments_muB": [1.1, 0.0, 1.1, -1.1, -1.1], "moment_of_the_cell_muB": 0.0, "work_function_eV": 3.43, "binding_within_the_cluster_lifted_off_and_frozen_eV": 6.86, "binding_of_that_frozen_cluster_to_the_slab_eV": 12.46, "distance_to_its_periodic_image_ang": 6.4, "atoms_from_its_middle_ang": ["Ti -2.28 1.43 -0.01", "Ti 0.00 0.00 0.05", "Ti -0.12 2.72 -0.01", "Ti 0.10 -2.69 -0.01", "Ti 2.30 -1.47 -0.01"], "nearest_slab_atoms_ang": ["Al 3.63 -1.18 -2.25", "Al 0.79 3.73 -2.25", "Al -0.79 -3.73 -2.24", "Al -3.63 1.18 -2.24", "Al 0.72 -1.23 -2.21", "Al -0.71 1.24 -2.21", "Al 2.07 1.20 -1.29", "Al -2.05 -1.18 -1.35", "Al 2.10 -3.66 -1.74", "Al -2.12 3.65 -1.74"]}, "heaped": {"shape": "three-dimensional", "raised_atoms": 1, "distances_between_neighbours_ang": [2.54, 2.55, 2.73, 2.73, 2.74, 2.76, 2.77, 2.9, 3.01], "each_atom's_nearest_in_the_slab_ang": ["Al 2.58, Al 2.79, Al 2.80", "Al 2.62, Al 2.84, Al 2.93, Al 2.94", "Al 4.37", "Al 2.58, Al 2.79, Al 2.80", "Al 2.61, Al 2.84, Al 2.91, Al 2.91"], "heights_over_the_clean_slab's_highest_atom_but_H_ang": [1.85, 2.22, 4.0, 1.85, 2.21], "largest_move_of_a_slab_atom_but_H_ang": 0.58, "atoms'_Hirshfeld_moments_muB": [0.3, -1.3, 1.8, 0.4, 1.4], "moment_of_the_cell_muB": 2.6, "work_function_eV": 3.26, "binding_within_the_cluster_lifted_off_and_frozen_eV": 9.52, "binding_of_that_frozen_cluster_to_the_slab_eV": 9.35, "distance_to_its_periodic_image_ang": 6.6, "atoms_from_its_middle_ang": ["Ti 1.20 -0.66 -0.57", "Ti -1.18 -2.03 -0.20", "Ti -0.02 -0.05 1.57", "Ti -1.17 0.70 -0.58", "Ti 1.17 2.05 -0.22"], "nearest_slab_atoms_ang": ["Al 2.34 -1.30 -2.80", "Al -2.34 1.40 -2.77", "Al 0.68 1.17 -2.63", "Al -0.65 -1.13 -2.61", "Al -2.09 -3.63 -2.37", "Al 2.13 3.68 -2.34", "Al 3.39 1.16 -1.87", "Al -0.70 3.53 -1.89", "Al -3.37 -1.08 -1.89", "Al 0.75 -3.45 -1.91"]}, "reacted": {"shape": "three-dimensional", "distances_between_neighbours_ang": [2.59, 2.6, 2.71, 2.71, 2.97, 2.98, 3.35], "each_atom's_nearest_in_the_slab_ang": ["Al 2.62, Al 2.70, Al 2.76, Al 2.82", "Al 2.69, Al 2.81, Al 2.82, Al 2.83, Al 2.85, Al 2.86", "Al 2.68, Al 2.68, Al 2.72, Al 2.83", "Al 2.71, Al 2.72, Al 2.76, Al 2.78, Al 2.81, Al 2.82", "Al 2.72, Al 2.79, Al 2.91"], "heights_over_the_clean_slab's_highest_atom_but_H_ang": [1.95, 0.09, 1.97, -0.14, 2.06], "slab_bonds_parted": {"Al–Al": 22}, "largest_move_of_a_slab_atom_but_H_ang": 2.94, "atoms'_Hirshfeld_moments_muB": [1.2, -0.2, 1.1, 0.4, 1.4], "moment_of_the_cell_muB": 4.0, "work_function_eV": 3.87, "distance_to_its_periodic_image_ang": 6.4, "atoms_from_its_middle_ang": ["Ti -2.33 0.82 0.77", "Ti 2.96 -0.32 -1.10", "Ti 0.34 1.28 0.78", "Ti -0.01 -0.39 -1.33", "Ti -0.97 -1.38 0.88"], "nearest_slab_atoms_ang": ["Al -2.70 -0.67 -1.35", "Al 1.57 1.94 -1.51", "Al -1.17 2.24 -1.22", "Al -1.24 -1.31 -3.57", "Al -1.26 -3.03 -1.27", "Al 2.88 2.28 0.74", "Al -3.76 -1.53 0.94", "Al 0.12 1.17 -3.61", "Al 1.59 -1.23 -3.44", "Al 4.59 1.96 -1.21", "Al 1.51 -2.74 -1.04", "Al -3.97 2.04 -1.17", "Al 0.70 3.99 0.07", "Al 4.29 -2.82 -1.14", "Al 3.09 1.17 -3.52", "Al 5.82 -0.49 -0.93", "Al 4.39 -1.22 -3.42"]}}, "lone_adatom": {"binding_against_the_free_atom_eV": {"r²SCAN+rVV10": 2.95, "RPBE": 2.97, "PBEsol": 3.71}, "in_r²SCAN+rVV10": {"each_atom's_nearest_in_the_slab_ang": ["Al 2.59, Al 2.59, Al 2.79"], "heights_over_the_clean_slab's_highest_atom_but_H_ang": [1.94], "largest_move_of_a_slab_atom_but_H_ang": 0.24, "atoms'_Hirshfeld_moments_muB": [2.0], "moment_of_the_cell_muB": 1.9, "work_function_eV": 3.5}}, "free_atom's_unpaired_electrons": {"r²SCAN+rVV10": 4.0, "RPBE": 3.7, "PBEsol": 4.0}, "bulk_metal_cohesive_energy_eV": {"r²SCAN+rVV10": 4.87, "RPBE": 4.81, "PBEsol": 5.82}, "clean_slab_in_r²SCAN+rVV10": {"work_function_eV": 4.14}, "other_runs": "Those of the lone adatom, the clean slab and the other references are in this pair's record of two atoms, and each smaller cluster's in its own.", "notes_on_the_results": {"doubts": ["With 5 Ti a learned potential gave a lower structure that came too near its periodic image, such as an endless chain, so a larger cell may hold a lower and longer shape.", "With 5 Ti a reacted structure lies lower in r²SCAN+rVV10, so the intact ones that the energies use are only metastable.", "The program questioned the state or energy of the flat cluster in r²SCAN+rVV10 (unconfirmed_state)."]}, "run_times": ["search for a cluster's structures on the learned potential PET-MAD-S v1.6.0 (69 atoms): 498 s on 8 vCPUs (AMD EPYC).", "search for a cluster's structures on the learned potential PET-OMat-S v1.0.0 (69 atoms): 235 s on 8 vCPUs (Intel Xeon).", "r²SCAN+rVV10 points of a first look at a cluster (first steps chosen on PET-MAD-S v1.6.0, corrected to them), in the DFT code, 9 runs (69 atoms): 119 to 411 s each on 8 vCPUs (AMD EPYC, AMD EPYC 9755, Intel Xeon).", "r²SCAN+rVV10 points of a first look at a cluster (first steps chosen on PET-OMat-S v1.0.0, corrected to them), in the DFT code, 7 runs (69 atoms): 118 to 584 s each on 8 vCPUs (AMD EPYC, AMD EPYC 9755, Intel Xeon).", "r²SCAN+rVV10 points that relax a cluster (first steps chosen on PET-OMat-S v1.0.0, corrected to them), in the DFT code, 2 runs (69 atoms): 168 to 260 s each on 8 vCPUs (AMD EPYC 9755, Intel Xeon).", "r²SCAN+rVV10 points that relax a cluster, with the search for lower states (first steps chosen on PET-MAD-S v1.6.0, corrected to them), in the DFT code, 3 runs (69 atoms): 613 to 3,473 s each on 16 vCPUs (Intel Xeon).", "r²SCAN+rVV10 points that relax a cluster, with the search for lower states (first steps chosen on PET-OMat-S v1.0.0, corrected to them), in the DFT code (69 atoms): 595 s on 16 vCPUs (Intel Xeon 6975P-C).", "RPBE points that relax a cluster, with the search for lower states (first steps chosen on PET-MAD-S v1.6.0, corrected to them), in the DFT code, 2 runs (69 atoms): 219 to 551 s each on 16 vCPUs (AMD EPYC, Intel Xeon).", "PBEsol points that relax a cluster, with the search for lower states (first steps chosen on PET-MAD-S v1.6.0, corrected to them), in the DFT code, 2 runs (69 atoms): 522 to 646 s each on 16 vCPUs (AMD EPYC, Intel Xeon).", "r²SCAN+rVV10 single points of a cluster lifted off its slab, with the search for lower states, in the DFT code, 2 runs (5 atoms): 433 to 1,624 s each on 8 vCPUs (AMD EPYC, Intel Xeon)."]}